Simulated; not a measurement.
{"formula": "K3RaI4", "space_group": "P6_3/mmc", "property": "magnetic ground state among collinear orders", "method": {"name": "r²SCAN+rVV10", "program": "dft", "known_error": "On oxides and halides that come out as metals without a U in our tests, it told rightly whether a magnet has a net moment or is an antiferromagnet in 25 of 44, and gave moments to 32 of 38 that have no magnetic order."}, "notes": ["The moments are spins alone, and a site's is that within a sphere whose radius is about 0.4 of its atom's shortest bond.", "A label such as I1 counts that element's sites, in the structure's order.", "The values with spin–orbit coupling rest on a further run, with no atom moved and the spins started along c. All the others leave it out.", "The polarisation is averaged over about 0.1 eV.", "Nearly all the compounds of Ra from which the hull is built are copies of like elements' compounds, so a missing competing phase is likelier than usual.", "Without a U, r²SCAN+rVV10 can turn an insulating oxide or halide with moments into a metal.", "r²SCAN+rVV10 can give a metal moments that are too large, or that the real one lacks, and can choose the wrong order."], "caution": "Some of these results are doubtful; see the notes after them.", "structure": {"cell": {"a": 4.872, "c": 34.361}, "sites": [["K", "2a", 0, 0, 0], ["K", "4f", "1/3", "2/3", 0.6199], ["Ra", "2c", "1/3", "2/3", 0.25], ["I", "4e", 0, 0, 0.1791], ["I", "4f", "1/3", "2/3", 0.06]], "relaxed_in": "r²SCAN+rVV10", "starting_structure": "a guess, made by putting other elements into another crystal's structure, with its cell estimated from like compounds, by learned potentials and a fit to DFT's volumes"}, "values": {"magnetic_order": "ferromagnetic", "kind_of_order_is_decided_in_this_method": false, "net_moment_μB_per_formula_unit": 0.99, "magnetisation_T": 0.033, "site_moments_μB": {"Ra": 0.2, "I1": 0.03}, "with_spin_orbit": {"sizes_of_spin_moments_μB": {"Ra": 0.19}, "net_spin_moment_μB_per_formula_unit": 0.97}, "without_it_on_the_same_k_points": {"sizes_of_spin_moments_μB": {"Ra": 0.2}, "net_spin_moment_μB_per_formula_unit": 0.97}, "list_of_orders": [{"order": "parallel spins", "energy_meV_per_magnetic_atom": 0}, {"order": "spins opposed in half of the Ra–Ra pairs at 17.41 Å", "energy_meV_per_magnetic_atom": 0.1}, {"order": "spins opposed in all of the Ra–Ra pairs at 17.41 Å", "energy_meV_per_magnetic_atom": 0.9}, {"order": "no moments", "energy_meV_per_magnetic_atom": 210}]}, "ground_state": {"method": "r²SCAN+rVV10", "program": "dft", "energy_above_hull_meV_per_atom": 22}, "notes_on_the_results": {"notes": ["By their coarse meshes of k-points, the list's energies can be several meV off.", "The magnetic order is undecided, since the lowest states are too close to rank with confidence. One of them has opposed spins and no net moment, and the values are for another.", "No state is clearly lower than this one, of those found from seven collinear starts. The list's distances and energies, per Ra, are from rougher runs with fewer k-points, on the structure relaxed from parallel spins. With the full k-points, and relaxed only where that promised a gain, the best other state lies within 0.1 meV per Ra of it. Most of the moment lies outside the spheres of the atoms that count as magnetic, so these energies aren't couplings between those atoms' spins. One rougher run, whose opposed spins are slight within the atomic spheres, ended level with parallel spins, and isn't counted among the other states.", "The majority spin has a gap of 0.52 eV, with the Fermi level within 0.05 eV of its lower edge."]}}